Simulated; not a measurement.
{"material": "P4₂/mnm TiO₂(100) on R3c BiAlO₃(11-20)", "family": "junctions of semiconductors and insulators", "design": {"substrate": "BiAlO3", "film": "TiO2", "fit": 1}, "method": "One abrupt interface between two stoichiometric slabs in vacuum, at 0 K, with the film strained to the substrate. Indices are on the axes of each space group's standard setting. Each crystal was relaxed beforehand in r²SCAN+rVV10 in VASP. The learned potential PET-MAD ranked its faces and endings, and with D3 chose the arrangement, and but for magnetic metals and some other magnets set the film's thinning and inner displacements and each slab's far face, which DFT holds as they are. r²SCAN+rVV10 in our DFT code (PAW, 480 eV, dipole correction) relaxed up to 6 Å on each side of the interface, and the same atoms of each slab alone, for up to three pairs of endings. The values are those of the pair with the highest work of separation less the cost of its two cuts, which is the potential's less what the bare slabs gain in DFT. Band edges are those of the unstrained bulk crystals in HSE06, plus any spin–orbit shift, lined up by the atoms' potentials in each slab's middle, and followed to the interface along any field there. The spin–orbit shifts of BiAlO₃ are HSE06's own, on that build. They're how far the whole zone's edges move, against the mean potential, when the coupling is turned on.", "check_against_measurements": {"summary": "The valence offsets were compared with published measurements on 103 pairs, whatever face was measured, and the conduction offsets on 40, many of them derived from measured gaps. They were 0.91 and 0.93 eV off (root mean square). Half of the valence offsets were within 0.38 eV, but 19 missed by over 1 eV, and the worst by 3.9 eV. Sorted afterwards, those with a face that is said to be made neutral by a partly filled plane, or with a warning of a field, did no better than predicting no change, and those with a gap of over 6 eV were about 1.2 eV off. The work and the dipole are unchecked. About a fifth of the library was added after this comparison: most of its magnets, ordered alloys and semimetals, every crystal of over 24 atoms, and those with Pr, Nd or a noble gas.", "properties": {"valence offset": {"bar": "missed, with a mean error in a change of 0.92 eV, against a bar of 0.35 and 1.76 for predicting no change", "least_change_taken_as_resolved": "0.95 eV"}, "conduction offset": {"bar": "missed, with a mean error in a change of 0.70 eV, against a bar of 0.35 and 1.42 for predicting no change", "least_change_taken_as_resolved": "0.95 eV"}}}, "known_limit": "Our DFT code often warns that a k-mesh, which is shifted off Γ, lacks the crystal's symmetry. For 107 bulk crystals with that warning, the HSE06 gaps were within 0.1 eV of VASP's. Its effect on the slabs is untested.", "warnings": ["Nothing tests how far the two crystals would react in time, or whether this interface could be grown. Other faces, endings or oxygen contents can give very different values."], "caution": "Some of these results are doubtful; see the notes after them.", "substrate": {"formula": "BiAlO3", "space_group": "R3c", "lattice_lengths_A": [5.351, 5.351, 13.242], "face": "(11-20)", "cells_in_the_ending": 1, "outer_planes_before_relaxing": "O₂, Bi₂Al₂O at 1.4 Å, O at 1.6 Å, O₄ at 2.7 Å (the cut goes through a plane of O₄, and leaves it partly filled, with O₂)", "on_the_relaxed_bare_face": "each element's outermost atom lies at a depth of 0.0 Å for O, 0.9 Å for Bi and 1.4 Å for Al", "hse06_gap_eV": 3.56, "r2scan_rvv10_gap_without_spin_orbit_coupling_eV": 3.33, "spin_orbit_coupling_included": true, "bare_ionisation_energy_eV": null, "bare_electron_affinity_eV": null}, "film": {"formula": "TiO2", "space_group": "P4_2/mnm", "lattice_lengths_A": [4.587, 4.587, 2.957], "face": "(100)", "cells_in_the_ending": 1, "outer_planes_before_relaxing": "O, Ti at 0.9 Å, O at 1.8 Å, O at 2.3 Å", "on_the_relaxed_bare_face": "each element's outermost atom lies at a depth of 0.0 Å for O and 0.9 Å for Ti", "note": "The lattice lengths are the unstrained crystal's, and the bare levels the strained film's.", "hse06_gap_eV": 3.37, "r2scan_rvv10_gap_without_spin_orbit_coupling_eV": 2.21, "spin_orbit_coupling_included": false, "bare_ionisation_energy_eV": 8.19, "bare_electron_affinity_eV": 4.81}, "fit": "3 cells of TiO₂(100) on 1 of BiAlO₃(11-20), with [011] along [1-10-1], in 40.9 Å² and 142 atoms; the film is strained by +4.5% and −3.8% in the plane and +0.1% along its normal", "values": {"valence_offset_eV": -0.12, "conduction_offset_eV": -0.3, "work_of_separation_J_per_m2": null, "shortest_distance_across_A": 1.87, "interface_dipole_eV": null, "alignment": "between types I and II, as the two valence edges are nearly level"}, "standard_errors": {"work_of_separation_J_per_m2": null, "valence_offset_eV": 0.01, "conduction_offset_eV": 0.01, "interface_dipole_eV": null, "shortest_distance_across_A": 0.02}, "definitions": {"valence_offset_eV": "The film's valence edge less the substrate's.", "conduction_offset_eV": "The film's conduction edge less the substrate's.", "work_of_separation_J_per_m2": "The energy to part the interface into two relaxed slabs, with the film still strained.", "shortest_distance_across_A": "The shortest distance between an atom of the substrate and one of the film.", "interface_dipole_eV": "How far joining raises the film's levels against the substrate's, from where a common vacuum level puts them.", "standard_errors": "Rough allowances for tied endings, a field in a slab, charge in r²SCAN's bands or a semimetal's gap on the k-mesh. They aren't statistical, and leave out the method's own error."}, "search": ["BiAlO₃ ends, before relaxing and in one cell of its face, in O₂, Bi₂Al₂O at 1.4 Å, O at 1.6 Å, O₄ at 2.7 Å (the cut goes through a plane of O₄, and leaves it partly filled, with O₂)", "TiO₂ ends, before relaxing and in one cell of its face, in O, Ti at 0.9 Å, O at 1.8 Å, O at 2.3 Å"], "other_endings": null, "bonding": "shortest distance across 1.87 Å (O–Al, the film's atom first); contacts within 1.17 times their covalent radii and 0.7 Å of both atoms' shortest: O–Al 4.9 per nm² at 1.87–1.89 Å, Ti–O 7.3 per nm² at 1.89–2.31 Å, O–Bi 4.9 per nm² at 2.29–2.31 Å", "structure": {"cell_A": [[5.388, 0.0, 0.0], [0.073, 7.593, 0.0], [0.0, 0.0, 50.4]], "symbols": "O O O Bi Bi Al Al O O O O O O Bi Bi Al Al O O O O O O Bi Bi Al Al O O O O O O Bi Bi Al Al O O O O O O Bi Bi Al Al O O O O O O Bi Bi Al Al O O O O O O Bi Bi Al Al O O O O Ti O O Ti O O Ti O O Ti O O Ti O O Ti O O Ti O O Ti O O Ti O O Ti O O Ti O O Ti O O Ti O O Ti O O Ti O O Ti O O Ti O O Ti O O Ti O O Ti O O Ti O O Ti O O Ti O O Ti O", "substrate_atoms": 70, "positions_from_the_learned_potential_A": [[4.18, 2.32, 6.72], [4.41, 5.78, 6.88], [3.05, 0.22, 7.78], [5.23, 0.1, 7.79], [5.24, 3.9, 7.61], [3.13, 5.96, 8.22], [3.12, 2.04, 8.18], [3.18, 4.07, 8.32], [4.57, 1.87, 9.26], [1.67, 6.19, 9.24], [4.43, 6.3, 9.44], [1.84, 2.04, 9.43], [0.49, 4.06, 10.45], [2.72, 3.9, 10.74], [2.72, 0.14, 10.75], [0.31, 2.13, 10.65], [0.37, 5.93, 10.66], [0.5, 0.27, 10.99], [1.93, 5.84, 11.87], [4.39, 2.37, 11.98], [1.7, 2.36, 12.06], [4.62, 5.86, 12.17], [3.15, 0.26, 13.15], [0.06, 0.04, 13.36], [0.1, 3.84, 13.36], [3.06, 5.91, 13.36], [3.02, 2.12, 13.36], [3.19, 4.06, 13.58], [4.58, 2.07, 14.55], [1.71, 6.17, 14.64], [4.41, 6.17, 14.76], [1.89, 2.07, 14.85], [0.5, 4.06, 15.82], [2.79, 3.84, 16.04], [2.76, 0.04, 16.04], [0.33, 2.12, 16.04], [0.37, 5.91, 16.04], [0.46, 0.26, 16.25], [1.92, 5.86, 17.23], [4.37, 2.37, 17.31], [1.68, 2.37, 17.44], [4.62, 5.86, 17.52], [3.15, 0.26, 18.5], [0.06, 0.04, 18.71], [0.1, 3.84, 18.71], [3.06, 5.91, 18.71], [3.02, 2.12, 18.71], [3.19, 4.06, 18.93], [4.58, 2.07, 19.9], [1.7, 6.15, 19.97], [4.41, 6.17, 20.11], [1.89, 2.08, 20.21], [0.49, 4.06, 21.18], [2.8, 3.83, 21.4], [2.77, 0.07, 21.42], [0.34, 2.11, 21.37], [0.38, 5.93, 21.35], [0.47, 0.27, 21.59], [1.9, 5.83, 22.58], [4.37, 2.39, 22.63], [1.7, 2.38, 22.84], [4.58, 5.84, 22.86], [3.16, 0.28, 23.69], [0.03, 0.11, 24.06], [0.09, 3.98, 23.83], [3.0, 5.94, 24.08], [3.03, 2.12, 24.19], [3.25, 4.07, 24.43], [4.64, 1.9, 25.22], [4.14, 6.34, 25.57], [1.09, 6.5, 43.68], [1.55, 4.94, 42.78], [5.08, 5.52, 41.98], [2.47, 5.58, 41.37], [2.43, 7.43, 40.5], [0.34, 4.09, 39.63], [1.25, 6.61, 39.09], [1.47, 4.88, 38.2], [5.26, 5.65, 37.31], [2.57, 5.65, 36.8], [2.39, 7.41, 35.91], [0.37, 4.12, 35.01], [1.29, 6.65, 34.5], [1.47, 4.88, 33.61], [5.26, 5.65, 32.72], [2.57, 5.65, 32.2], [2.39, 7.41, 31.31], [0.36, 4.12, 30.44], [1.31, 6.65, 29.88], [1.52, 4.97, 29.07], [5.23, 5.64, 28.19], [2.56, 5.62, 27.6], [2.23, 7.43, 26.66], [0.45, 4.12, 26.08], [2.86, 3.97, 43.68], [3.32, 2.41, 42.78], [1.46, 2.99, 41.98], [4.24, 3.05, 41.37], [4.2, 4.9, 40.5], [2.11, 1.56, 39.63], [3.02, 4.08, 39.09], [3.24, 2.35, 38.2], [1.64, 3.12, 37.31], [4.34, 3.12, 36.8], [4.16, 4.88, 35.91], [2.14, 1.59, 35.01], [3.06, 4.12, 34.5], [3.24, 2.35, 33.61], [1.64, 3.12, 32.72], [4.34, 3.12, 32.2], [4.16, 4.88, 31.31], [2.16, 1.56, 30.45], [3.04, 4.12, 29.89], [3.07, 2.38, 28.92], [1.53, 3.03, 28.21], [4.17, 3.11, 27.57], [4.25, 4.95, 26.86], [1.94, 1.6, 25.66], [4.63, 1.44, 43.68], [5.17, 7.48, 42.78], [3.24, 0.46, 41.98], [0.62, 0.52, 41.37], [0.59, 2.37, 40.5], [3.96, 6.62, 39.63], [4.79, 1.55, 39.09], [5.08, 7.41, 38.2], [3.42, 0.58, 37.31], [0.72, 0.59, 36.8], [0.55, 2.35, 35.91], [3.99, 6.65, 35.01], [4.84, 1.59, 34.5], [5.08, 7.41, 33.61], [3.42, 0.58, 32.72], [0.72, 0.59, 32.2], [0.55, 2.35, 31.31], [3.99, 6.65, 30.42], [4.87, 1.57, 29.87], [4.98, 7.52, 29.04], [3.4, 0.56, 28.06], [0.66, 0.45, 27.49], [0.4, 2.38, 26.66], [1.63, 6.43, 25.24]], "relaxed_positions_A": [[4.18, 2.32, 6.72], [4.41, 5.78, 6.88], [3.05, 0.22, 7.78], [5.23, 0.1, 7.79], [5.24, 3.9, 7.61], [3.13, 5.96, 8.22], [3.12, 2.04, 8.18], [3.18, 4.07, 8.32], [4.57, 1.87, 9.26], [1.67, 6.19, 9.24], [4.43, 6.3, 9.44], [1.84, 2.04, 9.43], [0.49, 4.06, 10.45], [2.72, 3.9, 10.74], [2.72, 0.14, 10.75], [0.31, 2.13, 10.65], [0.37, 5.93, 10.66], [0.5, 0.27, 10.99], [1.93, 5.84, 11.87], [4.39, 2.37, 11.98], [1.7, 2.36, 12.06], [4.62, 5.86, 12.17], [3.15, 0.26, 13.15], [0.06, 0.04, 13.36], [0.1, 3.84, 13.36], [3.06, 5.91, 13.36], [3.02, 2.12, 13.36], [3.19, 4.06, 13.58], [4.58, 2.07, 14.55], [1.71, 6.17, 14.64], [4.41, 6.17, 14.76], [1.89, 2.07, 14.85], [0.5, 4.06, 15.82], [2.79, 3.84, 16.04], [2.76, 0.04, 16.04], [0.33, 2.12, 16.04], [0.37, 5.91, 16.04], [0.46, 0.26, 16.25], [1.92, 5.86, 17.23], [4.37, 2.37, 17.31], [1.68, 2.37, 17.44], [4.62, 5.86, 17.52], [3.15, 0.26, 18.5], [0.06, 0.04, 18.71], [0.1, 3.84, 18.71], [3.06, 5.91, 18.71], [3.02, 2.12, 18.71], [3.19, 4.06, 18.93], [4.59, 2.07, 19.91], [1.7, 6.16, 19.98], [4.42, 6.17, 20.12], [1.89, 2.09, 20.21], [0.5, 4.06, 21.2], [2.81, 3.83, 21.39], [2.78, 0.07, 21.43], [0.34, 2.12, 21.38], [0.39, 5.93, 21.36], [0.47, 0.27, 21.6], [1.93, 5.82, 22.58], [4.39, 2.39, 22.67], [1.72, 2.39, 22.84], [4.61, 5.85, 22.9], [3.16, 0.28, 23.7], [0.03, 0.14, 24.05], [0.11, 3.98, 23.85], [3.0, 5.95, 24.11], [3.03, 2.13, 24.21], [3.28, 4.08, 24.47], [4.61, 1.89, 25.27], [4.08, 6.36, 25.64], [1.06, 6.48, 43.69], [1.52, 4.92, 42.79], [5.05, 5.5, 41.99], [2.44, 5.56, 41.38], [2.4, 7.41, 40.51], [0.31, 4.06, 39.64], [1.22, 6.59, 39.1], [1.44, 4.86, 38.21], [5.23, 5.62, 37.32], [2.54, 5.62, 36.8], [2.36, 7.39, 35.92], [0.34, 4.09, 35.02], [1.26, 6.62, 34.51], [1.44, 4.86, 33.62], [5.23, 5.62, 32.73], [2.54, 5.62, 32.21], [2.36, 7.39, 31.32], [0.35, 4.1, 30.46], [1.28, 6.64, 29.91], [1.52, 4.71, 29.04], [5.2, 5.61, 28.22], [2.52, 5.59, 27.61], [2.26, 7.27, 26.72], [0.42, 4.1, 26.11], [2.83, 3.95, 43.69], [3.29, 2.39, 42.79], [1.44, 2.97, 41.99], [4.21, 3.03, 41.38], [4.18, 4.88, 40.51], [2.08, 1.53, 39.64], [2.99, 4.06, 39.1], [3.21, 2.33, 38.21], [1.62, 3.09, 37.32], [4.31, 3.09, 36.8], [4.13, 4.86, 35.92], [2.11, 1.56, 35.02], [3.04, 4.09, 34.51], [3.21, 2.33, 33.62], [1.62, 3.09, 32.73], [4.31, 3.09, 32.21], [4.13, 4.86, 31.32], [2.12, 1.55, 30.46], [3.04, 4.1, 29.92], [3.19, 2.18, 28.92], [1.52, 3.0, 28.23], [4.14, 3.1, 27.61], [4.27, 4.9, 26.86], [1.9, 1.64, 25.65], [4.61, 1.42, 43.69], [5.14, 7.45, 42.79], [3.21, 0.44, 41.99], [0.6, 0.5, 41.38], [0.56, 2.35, 40.51], [3.93, 6.6, 39.64], [4.77, 1.53, 39.1], [5.06, 7.39, 38.21], [3.39, 0.56, 37.32], [0.69, 0.56, 36.8], [0.52, 2.33, 35.92], [3.96, 6.62, 35.02], [4.81, 1.56, 34.51], [5.06, 7.39, 33.62], [3.39, 0.56, 32.73], [0.69, 0.56, 32.21], [0.52, 2.33, 31.32], [3.97, 6.63, 30.44], [4.82, 1.55, 29.87], [5.12, 7.38, 29.11], [3.4, 0.52, 28.07], [0.67, 0.44, 27.51], [0.44, 2.3, 26.66], [1.59, 6.41, 25.24]], "largest_force_eV_per_A": 0.079}, "notes_on_the_results": {"warnings": ["BiAlO₃'s bare levels, and so the dipole, are those of its partly filled plane, and may be far from a real surface's. So may the line-up, where the crystals hardly bond.", "The joined cell has rearranged, moving an atom of O in TiO₂ by 2.5 Å, and another search could end elsewhere.", "The crystals have begun to react or mix, and the values include that. These atoms have lost at least half of their shortest bonds to their own crystal, and are bonded to the other: 1 O of TiO₂ (from Ti to Al).", "The comparison with measurements had no search of the whole zone, and took every spin–orbit shift from r²SCAN, so it doesn't test how the edges of BiAlO₃ are found here.", "Another pair of endings ties with the first, in this ranking or in the potential's alone, so its values could have come first."], "why_null": "Values of bare_ionisation_energy_eV, bare_electron_affinity_eV, work_of_separation_J_per_m2, interface_dipole_eV and other_endings that aren't known to be sound are left out."}, "run_times": ["structure search with the learned potential PET-MAD and D3 (142 atoms): 583 s on 16 vCPUs (AMD EPYC).", "r²SCAN+rVV10 potentials and edges of a bulk crystal in our DFT code, 2 runs (6 to 10 atoms): 4 to 5 s each on 16 vCPUs (AMD EPYC).", "HSE06 band edges of a bulk crystal in our DFT code, 2 runs (6 to 10 atoms): 6 to 10 s each on 16 vCPUs (AMD EPYC).", "r²SCAN+rVV10 relaxation of a slab in our DFT code, 7 runs (70 to 142 atoms): 42 to 500 s each on 16 vCPUs (AMD EPYC, Intel Xeon).", "r²SCAN+rVV10 single point of a slab in our DFT code, 7 runs (70 to 142 atoms): 22 to 152 s each on 16 vCPUs (AMD EPYC, Intel Xeon).", "HSE06 band edges of BiAlO₃, at listed points and over the zone, in our DFT code (10 atoms): 27 s on 16 vCPUs (AMD EPYC).", "HSE06 band edges of BiAlO₃ over the zone, without and with spin–orbit coupling, each started from r²SCAN, in our DFT code (10 atoms): 549 s on 16 vCPUs (Intel Xeon).", "HSE06 band edges of TiO₂, at listed points and over the zone, in our DFT code (6 atoms): 10 s on 16 vCPUs (AMD EPYC)."]}